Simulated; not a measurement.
{"material": "P4₂/nmc HfO₂(101) on Pnma SrV₂O₆(100)", "family": "junctions of semiconductors and insulators", "design": {"substrate": "SrV2O6", "film": "HfO2 P4_2/nmc", "fit": 1}, "method": "One abrupt interface between two stoichiometric slabs in vacuum, at 0 K, with the film strained to the substrate. Indices are on the axes of each space group's standard setting. Each crystal was relaxed beforehand in r²SCAN+rVV10 in VASP. The learned potential PET-MAD ranked its faces and endings, and with D3 chose the arrangement, and but for magnetic metals and some other magnets set the film's thinning and inner displacements and each slab's far face, which DFT holds as they are. r²SCAN+rVV10 in our DFT code (PAW, 480 eV, dipole correction) relaxed up to 6 Å on each side of the interface, and the same atoms of each slab alone, for up to three pairs of endings. The values are those of the pair with the highest work of separation less the cost of its two cuts, which is the potential's less what the bare slabs gain in DFT. Band edges are those of the unstrained bulk crystals in HSE06, plus any spin–orbit shift from r²SCAN in VASP, lined up by the atoms' potentials in each slab's middle, and followed to the interface along any field there.", "check_against_measurements": {"summary": "The valence offsets were compared with published measurements on 103 pairs, whatever face was measured, and the conduction offsets on 40, many of them derived from measured gaps. They were 0.91 and 0.93 eV off (root mean square). Half of the valence offsets were within 0.38 eV, but 19 missed by over 1 eV, and the worst by 3.9 eV. Sorted afterwards, those with a face that is said to be made neutral by a partly filled plane, or with a warning of a field, did no better than predicting no change, and those with a gap of over 6 eV were about 1.2 eV off. The work and the dipole are unchecked. About a fifth of the library was added after this comparison: most of its magnets, ordered alloys and semimetals, every crystal of over 24 atoms, and those with Pr, Nd or a noble gas.", "properties": {"valence offset": {"bar": "missed, with a mean error in a change of 0.92 eV, against a bar of 0.35 and 1.76 for predicting no change", "least_change_taken_as_resolved": "0.95 eV"}, "conduction offset": {"bar": "missed, with a mean error in a change of 0.70 eV, against a bar of 0.35 and 1.42 for predicting no change", "least_change_taken_as_resolved": "0.95 eV"}}}, "warnings": ["Only those faces of SrV₂O₆ that have small cells were tried, so it may have one of lower energy.", "Nothing tests how far the two crystals would react in time, or whether this interface could be grown. Other faces, endings or oxygen contents can give very different values."], "caution": "Some of these results are doubtful; see the notes after them.", "substrate": {"formula": "SrV2O6", "space_group": "Pnma", "lattice_lengths_A": [9.663, 3.646, 12.536], "face": "(100)", "cells_in_the_ending": 1, "outer_planes_before_relaxing": "O, VO at 1.8 Å, O at 2.0 Å, SrO at 2.8 Å (the cut goes through a plane of V₂O₃, and leaves it partly filled, with VO)", "on_the_relaxed_bare_face": "each element's outermost atom lies at a depth of 0.0 Å for O, 1.6 Å for V and 2.9 Å for Sr", "hse06_gap_eV": 4.21, "r2scan_rvv10_gap_without_spin_orbit_coupling_eV": 2.97, "spin_orbit_coupling_included": true, "bare_ionisation_energy_eV": 10.02, "bare_electron_affinity_eV": 5.81}, "film": {"formula": "HfO2", "space_group": "P4_2/nmc", "lattice_lengths_A": [3.564, 3.564, 5.152], "face": "(101)", "cells_in_the_ending": 1, "outer_planes_before_relaxing": "O₂, Hf₂ at 0.9 Å, O₂ at 1.6 Å, O₂ at 3.1 Å", "on_the_relaxed_bare_face": "each element's outermost atom lies at a depth of 0.0 Å for O and 0.9 Å for Hf", "note": "The lattice lengths are the unstrained crystal's, and the bare levels the strained film's.", "hse06_gap_eV": 6.3, "r2scan_rvv10_gap_without_spin_orbit_coupling_eV": 5.16, "spin_orbit_coupling_included": true, "bare_ionisation_energy_eV": 8.28, "bare_electron_affinity_eV": 1.98}, "fit": "2 cells of HfO₂(101) on 1 of SrV₂O₆(100), with [010] along [010], in 45.7 Å² and 156 atoms; the film is strained by +2.3% and +0.1% in the plane and −1.0% along its normal", "values": {"valence_offset_eV": 2.45, "conduction_offset_eV": 4.55, "work_of_separation_J_per_m2": 0.41, "shortest_distance_across_A": 2.22, "interface_dipole_eV": 0.71, "alignment": "staggered (type II), with the lower conduction edge in SrV₂O₆ and the higher valence edge in HfO₂"}, "standard_errors": {}, "definitions": {"valence_offset_eV": "The film's valence edge less the substrate's.", "conduction_offset_eV": "The film's conduction edge less the substrate's.", "work_of_separation_J_per_m2": "The energy to part the interface into two relaxed slabs, with the film still strained.", "shortest_distance_across_A": "The shortest distance between an atom of the substrate and one of the film.", "interface_dipole_eV": "How far joining raises the film's levels against the substrate's, from where a common vacuum level puts them."}, "search": ["the learned potential PET-MAD, with D3's dispersion, relaxed 32 placings, and has a work of separation of 0.58 J/m² for this one", "SrV₂O₆ ends, before relaxing and in one cell of its face, in O, VO at 1.8 Å, O at 2.0 Å, SrO at 2.8 Å (the cut goes through a plane of V₂O₃, and leaves it partly filled, with VO)", "HfO₂ ends, before relaxing and in one cell of its face, in O₂, Hf₂ at 0.9 Å, O₂ at 1.6 Å, O₂ at 3.1 Å"], "other_endings": [], "bonding": "shortest distance across 2.22 Å (Hf–O, the film's atom first); contacts within 1.17 times their covalent radii and 0.7 Å of both atoms' shortest: Hf–O 2.2 per nm² at 2.22 Å", "structure": {"cell_A": [[3.646, 0.0, 0.0], [0.0, 12.536, 0.0], [0.0, 0.0, 56.0]], "symbols": "O V O O O Sr O O V V O O O Sr O O O V V O O O Sr O O O V V O O O Sr O O O V V O O O Sr O O O V V O O O Sr O O O V V O O O Sr O O O V V O O Sr O O O V O O O Hf Hf O O O O Hf Hf O O O O Hf Hf O O O O Hf Hf O O O O Hf Hf O O O O Hf Hf O O O O Hf Hf O O O O Hf Hf O O O O Hf Hf O O O O Hf Hf O O O O Hf Hf O O O O Hf Hf O O O O Hf Hf O O O O Hf Hf O O", "substrate_atoms": 72, "positions_from_the_learned_potential_A": [[2.73, 7.79, 6.55], [2.73, 8.05, 8.1], [2.73, 9.72, 8.39], [0.91, 7.6, 8.52], [2.73, 0.28, 9.16], [0.91, 11.0, 9.49], [2.73, 7.03, 9.98], [2.74, 2.77, 10.18], [0.91, 7.4, 10.44], [2.73, 1.18, 10.55], [0.92, 8.89, 11.03], [0.91, 0.88, 11.08], [2.73, 11.16, 11.32], [2.73, 4.69, 11.8], [0.91, 6.29, 11.76], [2.73, 1.16, 12.63], [0.91, 3.21, 12.73], [2.73, 10.92, 12.95], [0.91, 1.59, 12.99], [2.74, 9.3, 13.27], [0.91, 11.39, 13.28], [2.73, 5.99, 13.95], [0.91, 7.79, 14.22], [0.91, 1.33, 14.64], [2.73, 11.71, 14.83], [2.73, 3.58, 15.05], [0.91, 11.42, 15.32], [2.73, 5.15, 15.42], [0.91, 9.85, 15.69], [0.91, 5.44, 15.91], [2.73, 7.6, 16.1], [2.73, 1.52, 16.52], [0.91, 12.26, 16.79], [2.73, 5.15, 17.47], [0.91, 3.06, 17.52], [2.73, 7.85, 17.75], [0.91, 4.69, 17.82], [2.73, 9.47, 18.05], [0.91, 7.38, 18.1], [2.73, 0.28, 18.78], [0.91, 11.02, 19.05], [0.91, 4.94, 19.47], [2.73, 7.09, 19.67], [2.73, 2.69, 19.88], [0.91, 7.38, 20.15], [2.73, 1.11, 20.26], [0.91, 8.96, 20.52], [0.91, 0.83, 20.74], [2.73, 11.21, 20.93], [2.73, 4.75, 21.35], [0.91, 6.55, 21.62], [2.73, 1.11, 22.31], [0.91, 3.22, 22.3], [2.73, 11.02, 22.58], [0.91, 1.61, 22.63], [2.73, 9.39, 22.87], [0.91, 11.44, 22.96], [2.73, 6.27, 23.85], [0.91, 7.95, 23.67], [0.91, 1.41, 24.28], [2.74, 11.7, 24.54], [2.73, 3.66, 24.51], [0.91, 11.36, 25.03], [2.73, 5.14, 25.12], [0.92, 9.77, 25.38], [0.91, 5.46, 25.63], [2.74, 1.45, 26.09], [0.91, 12.27, 26.43], [2.73, 4.92, 27.04], [0.9, 2.88, 27.27], [0.9, 4.53, 27.42], [0.93, 4.98, 28.99], [0.94, 0.36, 49.45], [3.12, 3.87, 49.15], [3.28, 1.66, 48.46], [1.29, 4.83, 48.58], [1.37, 2.45, 47.9], [2.85, 6.09, 47.63], [1.07, 4.62, 46.55], [3.18, 1.94, 46.23], [3.15, 5.93, 45.62], [1.38, 2.79, 45.67], [1.3, 0.49, 45.06], [2.97, 4.08, 44.77], [1.25, 2.64, 43.61], [3.07, 6.23, 43.31], [3.07, 3.92, 42.72], [1.25, 0.78, 42.75], [1.25, 4.75, 42.17], [3.07, 2.07, 41.87], [1.25, 0.61, 40.71], [3.07, 4.2, 40.41], [3.07, 1.9, 39.82], [1.25, 5.02, 39.85], [1.25, 2.72, 39.26], [3.07, 0.04, 38.96], [1.25, 4.85, 37.8], [3.07, 2.17, 37.51], [3.07, 6.14, 36.92], [1.25, 2.99, 36.94], [1.25, 0.7, 36.36], [3.07, 4.28, 36.06], [1.26, 2.84, 34.91], [2.98, 0.19, 34.62], [3.26, 4.18, 33.97], [1.13, 1.0, 34.06], [1.42, 5.01, 33.49], [3.24, 2.33, 33.1], [1.37, 0.8, 32.06], [3.3, 4.58, 31.69], [3.41, 2.1, 31.08], [1.55, 5.31, 31.02], [1.55, 2.97, 30.58], [3.46, 0.32, 30.12], [0.94, 6.63, 49.45], [3.12, 10.14, 49.15], [3.28, 7.93, 48.46], [1.29, 11.09, 48.58], [1.37, 8.71, 47.9], [2.85, 12.36, 47.63], [1.07, 10.89, 46.55], [3.18, 8.21, 46.23], [3.15, 12.2, 45.62], [1.38, 9.05, 45.67], [1.3, 6.76, 45.06], [2.97, 10.35, 44.77], [1.25, 8.91, 43.61], [3.07, 12.5, 43.31], [3.07, 10.19, 42.72], [1.25, 7.05, 42.75], [1.25, 11.02, 42.17], [3.07, 8.33, 41.87], [1.25, 6.88, 40.71], [3.07, 10.47, 40.41], [3.07, 8.16, 39.82], [1.25, 11.29, 39.85], [1.25, 8.99, 39.26], [3.07, 6.3, 38.96], [1.25, 11.12, 37.8], [3.07, 8.44, 37.51], [3.07, 12.4, 36.92], [1.25, 9.26, 36.94], [1.25, 6.96, 36.36], [3.07, 10.54, 36.06], [1.26, 9.1, 34.91], [3.15, 6.46, 34.61], [2.84, 10.4, 34.0], [1.35, 7.24, 34.01], [1.05, 11.23, 33.48], [2.94, 8.57, 33.11], [1.14, 7.12, 31.99], [2.83, 10.8, 31.78], [2.8, 8.43, 31.07], [0.93, 11.53, 31.2], [1.02, 9.4, 30.5], [2.75, 6.73, 30.11]], "relaxed_positions_A": [[2.73, 7.79, 6.55], [2.73, 8.05, 8.1], [2.73, 9.72, 8.39], [0.91, 7.6, 8.52], [2.73, 0.28, 9.16], [0.91, 11.0, 9.49], [2.73, 7.03, 9.98], [2.74, 2.77, 10.18], [0.91, 7.4, 10.44], [2.73, 1.18, 10.55], [0.92, 8.89, 11.03], [0.91, 0.88, 11.08], [2.73, 11.16, 11.32], [2.73, 4.69, 11.8], [0.91, 6.29, 11.76], [2.73, 1.16, 12.63], [0.91, 3.21, 12.73], [2.73, 10.92, 12.95], [0.91, 1.59, 12.99], [2.74, 9.3, 13.27], [0.91, 11.39, 13.28], [2.73, 5.99, 13.95], [0.91, 7.79, 14.22], [0.91, 1.33, 14.64], [2.73, 11.71, 14.83], [2.73, 3.58, 15.05], [0.91, 11.42, 15.32], [2.73, 5.15, 15.42], [0.91, 9.85, 15.69], [0.91, 5.44, 15.91], [2.73, 7.6, 16.1], [2.73, 1.52, 16.52], [0.91, 12.26, 16.79], [2.73, 5.15, 17.47], [0.91, 3.06, 17.52], [2.73, 7.85, 17.75], [0.91, 4.69, 17.82], [2.73, 9.47, 18.05], [0.91, 7.38, 18.1], [2.73, 0.28, 18.78], [0.91, 11.02, 19.05], [0.91, 4.94, 19.47], [2.73, 7.09, 19.67], [2.73, 2.69, 19.88], [0.91, 7.38, 20.15], [2.73, 1.11, 20.26], [0.91, 8.96, 20.52], [0.91, 0.83, 20.74], [2.73, 11.21, 20.93], [2.73, 4.75, 21.35], [0.91, 6.55, 21.62], [2.73, 1.12, 22.31], [0.91, 3.22, 22.32], [2.73, 10.99, 22.59], [0.91, 1.6, 22.65], [2.73, 9.36, 22.85], [0.91, 11.43, 22.94], [2.73, 6.24, 23.78], [0.9, 7.88, 23.74], [0.91, 1.39, 24.3], [2.73, 11.68, 24.52], [2.72, 3.63, 24.54], [0.91, 11.37, 25.03], [2.72, 5.14, 25.09], [0.91, 9.78, 25.37], [0.9, 5.52, 25.56], [2.73, 1.48, 26.24], [0.91, 12.25, 26.44], [2.72, 5.01, 27.01], [0.89, 2.94, 27.21], [0.89, 4.6, 27.41], [0.91, 4.97, 28.97], [0.95, 0.36, 49.41], [3.13, 3.87, 49.11], [3.29, 1.66, 48.42], [1.3, 4.83, 48.54], [1.38, 2.45, 47.86], [2.86, 6.1, 47.59], [1.08, 4.62, 46.52], [3.19, 1.94, 46.19], [3.16, 5.94, 45.58], [1.39, 2.79, 45.63], [1.31, 0.5, 45.02], [2.98, 4.09, 44.73], [1.26, 2.65, 43.57], [3.08, 6.23, 43.27], [3.08, 3.93, 42.68], [1.26, 0.79, 42.71], [1.26, 4.76, 42.13], [3.08, 2.07, 41.83], [1.26, 0.62, 40.67], [3.08, 4.2, 40.37], [3.08, 1.9, 39.78], [1.26, 5.03, 39.81], [1.26, 2.73, 39.22], [3.08, 0.04, 38.92], [1.26, 4.86, 37.76], [3.08, 2.17, 37.47], [3.08, 6.14, 36.88], [1.26, 3.0, 36.91], [1.26, 0.7, 36.32], [3.08, 4.28, 36.02], [1.27, 2.86, 34.86], [2.99, 0.17, 34.57], [3.28, 4.17, 33.95], [1.14, 1.0, 34.02], [1.44, 4.99, 33.4], [3.23, 2.31, 33.08], [1.37, 0.81, 32.01], [3.33, 4.53, 31.65], [3.43, 2.1, 31.06], [1.57, 5.3, 31.07], [1.57, 2.96, 30.52], [3.48, 0.32, 30.05], [0.95, 6.63, 49.41], [3.13, 10.14, 49.11], [3.29, 7.93, 48.42], [1.3, 11.1, 48.54], [1.38, 8.72, 47.86], [2.86, 12.37, 47.59], [1.08, 10.89, 46.52], [3.19, 8.21, 46.19], [3.16, 12.21, 45.58], [1.39, 9.06, 45.63], [1.31, 6.76, 45.02], [2.98, 10.35, 44.73], [1.26, 8.91, 43.57], [3.08, 12.5, 43.27], [3.08, 10.2, 42.68], [1.26, 7.05, 42.71], [1.26, 11.03, 42.13], [3.08, 8.34, 41.83], [1.26, 6.89, 40.67], [3.08, 10.47, 40.37], [3.08, 8.17, 39.78], [1.26, 11.29, 39.81], [1.26, 9.0, 39.22], [3.08, 6.31, 38.92], [1.26, 11.13, 37.76], [3.08, 8.44, 37.47], [3.08, 12.41, 36.88], [1.26, 9.27, 36.91], [1.26, 6.97, 36.32], [3.08, 10.55, 36.02], [1.25, 9.11, 34.87], [3.17, 6.44, 34.56], [2.86, 10.41, 33.98], [1.36, 7.25, 33.99], [1.06, 11.23, 33.42], [2.95, 8.57, 33.08], [1.14, 7.13, 31.97], [2.83, 10.78, 31.71], [2.81, 8.42, 31.05], [0.94, 11.52, 31.17], [1.02, 9.38, 30.47], [2.74, 6.7, 30.09]], "largest_force_eV_per_A": 0.028}, "notes_on_the_results": {"warnings": ["SrV₂O₆'s bare levels, and so the dipole, are those of its partly filled plane, and may be far from a real surface's. So may the line-up, where the crystals hardly bond."]}, "run_times": ["structure search with the learned potential PET-MAD and D3 (156 atoms): 575 s on 16 vCPUs (AMD EPYC).", "r²SCAN+rVV10 potentials and edges of a bulk crystal in our DFT code, 2 runs (6 to 36 atoms): 4 to 26 s each on 16 vCPUs (AMD EPYC, Intel Xeon).", "HSE06 band edges of a bulk crystal in our DFT code (36 atoms): 17 s on 60 vCPUs (AMD EPYC).", "HSE06 band edges of a bulk crystal in our DFT code (6 atoms): 7 s on 16 vCPUs (AMD EPYC).", "r²SCAN+rVV10 relaxation of a slab in our DFT code, 3 runs (72 to 156 atoms): 66 to 896 s each on 16 vCPUs (AMD EPYC).", "r²SCAN+rVV10 single point of a slab in our DFT code, 3 runs (72 to 156 atoms): 35 to 323 s each on 16 vCPUs (AMD EPYC)."]}